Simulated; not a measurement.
{"series": "Selective deposition: Hf(OiPr)₄ [tetraisopropoxohafnium] on a layer of Hacac [acetylacetone (enol)] on each surface", "what_changes": "the surface", "about": "These values are gathered from the members' own records, and the series may have further members that aren't given here. A pair of members is compared in the methods that have both. The methods disagree on it if two put it in opposite orders, each by more than any stated margin, and it's otherwise too close to tell if one is within that margin. Signs are counted likewise. A percentage is null where the mean size is within the margin. Agreement between methods doesn't show that they're right.", "quantities": [{"quantity": "the whole precursor's adsorption energy on the full layer, in eV", "methods_and_checks": ["Plane-wave PAW DFT on slabs in the DFT code. Learned potentials proposed the structures, r²SCAN+rVV10 converged them, and any other method is a single point on those. Energies have no zero-point terms. Each member has the fastest of its searched reactions, by transition-state theory at 250 °C and 10 Pa, so the sort can change along the series. A product can fall back until its by-product leaves, or until a further step uses it up, which is assumed to take a second. An H atom that splits off an arriving molecule on a metal is assumed not to return. The layer is one packing in a small periodic cell, on an ideal slab, and a missing molecule repeats in every cell. A real layer has a range of gaps, and boundaries and dirt, and can spread aside to make room. A co-reactant can also change it, as by hydrolysing a silane's remaining ligands. So these numbers don't say whether a real film grows. No barrier in a layer has been checked against a measurement. Forty cases on layers were searched again, from another seed and with twice the effort. In r²SCAN+rVV10, 76 bound states moved by 0.06 eV on average (5% of the binding), and three were lower by 0.2 to 0.9 eV. 126 reactions' tops moved by 0.15 eV (13% of their mean distance from the gas's level): 12 were lower by 0.2 to 1.3 eV, and 14 higher by 0.2 to 1.0. So the fastest rate at 250 °C moved over a hundredfold on 17 of 75 faces. Both searches share their potentials and their rules for sites, and can miss the same path. These are calculated steps on ideal slabs, and no forecast of whether or where a film grows, even where the methods agree. A rule that we built on such steps called 22 of 50 published cases of selective deposition rightly (44%), where always saying “no selectivity” gets 25."], "members": [{"member": "amorphous HfO₂ with 6.7 OH per nm²", "r²SCAN+rVV10": -1.0, "rev-vdW-DF2": -0.89, "optB88-vdW": -1.39, "HSE06-D3(BJ)": -1.04, "ωB97M-V": -1.13}, {"member": "bare Cu(111)", "r²SCAN+rVV10": -0.99, "rev-vdW-DF2": -0.74, "optB88-vdW": -1.25}, {"member": "bare W(110)", "r²SCAN+rVV10": -0.92, "rev-vdW-DF2": -0.75, "optB88-vdW": -1.15}]}, {"quantity": "the energy of the fastest reaction's top on the full layer, from the reactants, in eV"}, {"quantity": "the whole precursor's adsorption energy on the layer with one molecule missing, in eV", "methods_and_checks": ["Plane-wave PAW DFT on slabs in the DFT code. Learned potentials proposed the structures, r²SCAN+rVV10 converged them, and any other method is a single point on those. Energies have no zero-point terms. Each member has the fastest of its searched reactions, by transition-state theory at 250 °C and 10 Pa, so the sort can change along the series. A product can fall back until its by-product leaves, or until a further step uses it up, which is assumed to take a second. An H atom that splits off an arriving molecule on a metal is assumed not to return. The layer is one packing in a small periodic cell, on an ideal slab, and a missing molecule repeats in every cell. A real layer has a range of gaps, and boundaries and dirt, and can spread aside to make room. A co-reactant can also change it, as by hydrolysing a silane's remaining ligands. So these numbers don't say whether a real film grows. No barrier in a layer has been checked against a measurement. Forty cases on layers were searched again, from another seed and with twice the effort. In r²SCAN+rVV10, 76 bound states moved by 0.06 eV on average (5% of the binding), and three were lower by 0.2 to 0.9 eV. 126 reactions' tops moved by 0.15 eV (13% of their mean distance from the gas's level): 12 were lower by 0.2 to 1.3 eV, and 14 higher by 0.2 to 1.0. So the fastest rate at 250 °C moved over a hundredfold on 17 of 75 faces. Both searches share their potentials and their rules for sites, and can miss the same path. These are calculated steps on ideal slabs, and no forecast of whether or where a film grows, even where the methods agree. A rule that we built on such steps called 22 of 50 published cases of selective deposition rightly (44%), where always saying “no selectivity” gets 25."], "members": [{"member": "amorphous HfO₂ with 6.7 OH per nm²", "note": "It binds more strongly beyond a barrier to its entry.", "r²SCAN+rVV10": -1.13, "rev-vdW-DF2": -0.81, "optB88-vdW": -1.43, "HSE06-D3(BJ)": -1.14, "ωB97M-V": -1.29}, {"member": "bare Cu(111)", "r²SCAN+rVV10": -1.09, "rev-vdW-DF2": -0.65, "optB88-vdW": -1.18}, {"member": "bare W(110)", "r²SCAN+rVV10": -1.38, "rev-vdW-DF2": -0.94, "optB88-vdW": -1.42}]}, {"quantity": "the energy of the fastest reaction's top on the layer with one molecule missing, from the reactants, in eV"}]}